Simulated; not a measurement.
{"material": "amorphous Si₇₇Al₂₃ oxynitride with 13% N", "family": "silicate, aluminate and oxynitride glasses", "design": {"Al": 23, "Mg": 0, "Sr": 0, "La": 0, "Y": 0, "Sc": 0, "Ta": 0, "Ti": 0, "nitrogen": 13}, "nominal_atomic_percent": {"Si": 27.8, "Al": 8.3, "O": 55.59, "N": 8.31}, "method": "One small cell of this glass, which a learned potential quenched from the melt. r²SCAN in the DFT code relaxed the atoms without spin, in a cell whose volume the potential had set, and HSE06 was run on the result. A gap lies between a cell's highest filled and lowest empty levels at Γ, so tail and defect states count. The formation energy is from the elements' crystals and O₂ and N₂ molecules, with no correction. The quench is many orders of magnitude faster than any real melt's, and the glass has no hydrogen or pores, so a deposited film may be denser or lighter. This composition may crystallise, unmix or lose nitrogen when it is really melted.", "check_against_measurements": "None of these values has been checked against measurements.", "atoms_in_the_cell": {"Al": 7, "N": 7, "O": 46, "Si": 23}, "shows_crystalline_order": false, "formation_energy_ev_per_atom": -2.616, "r2scan_gap_ev": 4.078, "hse06_gap_ev": 5.039, "relaxation": {"converged": true, "steps": 12, "energy_change_ev": -0.243, "largest_force_left_ev_per_angstrom": 0.044}, "structure_from_the_learned_potential": {"cubic_cell_side_angstrom": 10.423, "positions_angstrom": {"Al": [[4.28, 3.694, 7.854], [7.872, 7.517, 2.504], [4.366, 9.334, 8.842], [5.663, 9.664, 1.693], [1.511, 5.33, 1.472], [6.434, 2.827, 6.046], [8.099, 4.786, 4.996]], "N": [[2.132, 2.741, 3.908], [4.549, 0.66, 9.458], [8.653, 8.54, 6.945], [2.354, 1.539, 0.955], [3.924, 4.958, 3.917], [4.12, 7.742, 9.724], [0.407, 3.865, 1.728]], "O": [[6.838, 0.172, 8.019], [4.063, 3.308, 6.109], [1.605, 6.376, 3.318], [8.544, 2.392, 1.931], [6.301, 7.394, 8.103], [4.919, 10.192, 4.374], [9.185, 1.024, 7.254], [8.262, 4.71, 0.878], [1.685, 6.575, 0.308], [6.743, 6.239, 2.449], [8.461, 7.856, 0.909], [5.868, 4.004, 1.935], [7.729, 6.109, 6.089], [2.138, 9.071, 0.908], [0.815, 9.148, 7.461], [4.062, 10.087, 2.002], [1.968, 0.733, 8.655], [0.512, 7.864, 5.286], [1.975, 0.612, 5.891], [6.397, 8.647, 3.02], [6.354, 4.146, 4.737], [4.808, 2.421, 3.585], [4.608, 5.351, 8.192], [6.4, 0.834, 2.347], [3.653, 6.993, 1.87], [0.227, 6.397, 7.359], [9.35, 7.243, 3.35], [6.453, 9.343, 0.184], [3.27, 3.003, 9.065], [6.267, 8.265, 5.647], [10.137, 5.405, 5.082], [6.065, 5.796, 10.291], [8.684, 4.445, 3.423], [2.851, 4.203, 1.619], [8.871, 9.633, 9.275], [10.282, 1.709, 4.988], [6.687, 1.414, 5.082], [1.632, 0.242, 3.212], [3.479, 9.428, 7.363], [8.511, 0.02, 1.205], [0.069, 3.55, 6.99], [8.226, 3.259, 6.088], [4.056, 7.692, 4.273], [5.872, 2.614, 7.829], [6.95, 1.752, 10.236], [2.057, 4.868, 5.914]], "Si": [[8.411, 10.082, 7.787], [6.038, 1.307, 8.926], [3.379, 6.494, 3.392], [7.235, 7.496, 6.72], [9.156, 3.891, 2.012], [2.998, 3.891, 4.96], [5.235, 6.535, 9.087], [5.288, 4.0, 3.453], [9.576, 2.32, 6.33], [5.685, 1.11, 3.886], [2.894, 7.632, 0.526], [10.329, 7.967, 6.823], [5.381, 8.64, 4.383], [0.546, 5.036, 6.48], [8.105, 9.223, 0.194], [1.405, 1.285, 4.504], [2.066, 10.2, 7.309], [2.51, 0.011, 1.796], [7.606, 1.334, 1.259], [6.735, 5.213, 1.214], [3.024, 1.53, 9.677], [0.174, 6.754, 4.182], [1.912, 2.94, 2.046]]}}, "structure_relaxed_by_dft": {"cubic_cell_side_angstrom": 10.423, "positions_angstrom": {"Al": [[4.25, 3.686, 7.871], [7.945, 7.56, 2.499], [4.359, 9.318, 8.841], [5.662, 9.643, 1.68], [1.542, 5.021, 0.923], [6.416, 2.853, 6.036], [8.115, 4.828, 4.963]], "N": [[2.128, 2.709, 3.897], [4.536, 0.655, 9.431], [8.632, 8.542, 7.03], [2.351, 1.464, 0.97], [3.883, 4.948, 3.899], [4.129, 7.741, 9.743], [0.411, 3.774, 1.63]], "O": [[6.835, 0.181, 8.016], [4.059, 3.29, 6.109], [1.667, 6.539, 3.561], [8.455, 2.429, 2.011], [6.256, 7.412, 8.087], [4.903, 10.206, 4.349], [9.177, 1.045, 7.247], [8.286, 4.716, 0.862], [1.724, 6.497, 0.127], [6.821, 6.278, 2.442], [8.551, 7.907, 0.912], [5.87, 4.079, 1.931], [7.693, 6.136, 6.074], [2.073, 9.001, 0.895], [0.791, 9.139, 7.569], [4.035, 9.975, 1.974], [1.969, 0.732, 8.663], [0.431, 7.959, 5.376], [1.937, 0.584, 5.915], [6.439, 8.672, 3.021], [6.357, 4.167, 4.714], [4.81, 2.449, 3.568], [4.603, 5.336, 8.22], [6.357, 0.833, 2.335], [3.593, 6.931, 1.863], [0.242, 6.385, 7.415], [9.389, 7.272, 3.382], [6.51, 9.355, 0.2], [3.225, 3.007, 9.092], [6.289, 8.332, 5.655], [10.143, 5.458, 5.119], [6.104, 5.836, 10.294], [8.746, 4.473, 3.411], [2.879, 4.075, 1.466], [8.902, 9.742, 9.315], [10.281, 1.72, 4.975], [6.657, 1.428, 5.093], [1.617, 0.196, 3.222], [3.447, 9.392, 7.38], [8.54, 0.065, 1.266], [0.062, 3.551, 6.989], [8.218, 3.277, 6.055], [4.141, 7.661, 4.25], [5.852, 2.624, 7.837], [6.951, 1.759, 10.24], [2.056, 4.818, 5.964]], "Si": [[8.417, 10.113, 7.823], [6.033, 1.31, 8.933], [3.329, 6.515, 3.41], [7.22, 7.522, 6.726], [9.162, 3.888, 1.997], [2.988, 3.88, 4.958], [5.236, 6.53, 9.098], [5.28, 4.028, 3.438], [9.563, 2.337, 6.312], [5.679, 1.127, 3.881], [2.876, 7.582, 0.517], [10.312, 7.967, 6.909], [5.409, 8.658, 4.367], [0.538, 5.042, 6.492], [8.161, 9.28, 0.241], [1.397, 1.244, 4.513], [2.044, 10.18, 7.34], [2.477, 10.351, 1.79], [7.588, 1.359, 1.277], [6.778, 5.253, 1.214], [3.009, 1.519, 9.686], [0.204, 6.829, 4.252], [1.937, 2.88, 2.046]]}}, "run_times": ["a learned potential's quench at 7 K/ps in LAMMPS, 4 melts to a run, 4 runs (399 atoms): 4,625 to 6,716 s each on 4 vCPUs (AMD EPYC).", "a learned potential's quench of 6 small cells in LAMMPS (83 atoms): 472 s on 4 vCPUs (AMD EPYC).", "r²SCAN relaxation, 6 runs (78 to 83 atoms): 18 to 93 s each on 16 vCPUs (AMD EPYC).", "r²SCAN single point, 6 runs (78 to 83 atoms): 6 to 13 s each on 16 vCPUs (AMD EPYC, Intel Xeon).", "HSE06 single point, 6 runs (78 to 83 atoms): 12 to 29 s each on 16 vCPUs (AMD EPYC, Intel Xeon)."]}